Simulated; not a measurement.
{"formula": "GdCmS3", "space_group": "Pnma", "property": "magnetic ordering temperature, exchange couplings and magnons", "method": {"name": "r²SCAN fit to collinear orders' energies, with a classical Monte Carlo", "program": "The DFT code and UppASD 6.0.2", "known_error": "Our tests had too few crystals with such spins to give its error."}, "notes": ["The couplings are from the energies of collinear orders, with the relaxed crystal held. 23 runs were made, in cells of up to 40 atoms. The k-meshes have 12 to 24 points.", "The Curie–Weiss temperature is much rougher than an ordering temperature, and can have the wrong sign where couplings compete.", "With the same couplings, quantum spins S would have mean-field and Curie–Weiss temperatures (S + 1)/S times as large as these classical ones.", "The model leaves out the spins' dipolar energy, which matters where they order at a few kelvin.", "The remaining notes are on the crystal's structure and ground state.", "Nearly all the compounds of Cm from which the hull is built are copies of like elements' compounds, so a missing competing phase is likelier than usual.", "The gap in r²SCAN is typically 20 to 30% too narrow, by our tests.", "r²SCAN can choose the wrong magnetic order, or give one to a crystal that really has none."], "caution": "Some of these results are doubtful; see the notes after them.", "structure": {"cell": {"a": 7.397, "b": 3.973, "c": 15.368}, "sites": [["Gd", "4c", 0.2338, 0.25, 0.0431], ["Cm", "4c", 0.3573, 0.25, 0.7963], ["S", "4c", 0.1256, 0.25, 0.4339], ["S", "4c", 0.3503, 0.25, 0.2181], ["S", "4c", 0.4888, 0.25, 0.6073]], "relaxed_in": "r²SCAN", "starting_structure": "a guess, made by putting other elements into another crystal's structure, with its cell estimated from like compounds, by learned potentials and a fit to DFT's volumes"}, "values": {"neel_temperature_K": null}, "ground_state": {"method": "r²SCAN", "program": "dft", "energy_above_hull_meV_per_atom": 0, "magnetic_order": "antiferromagnetic"}, "notes_on_the_results": {"notes": ["Because of the f moments of Cm, none of the figures below is given as a value.", "They are fitted to E = −Σ J e·e over pairs of unit vectors, so a positive J favours parallel spins. There are 16 couplings, out to 7.4 Å, which take in those of longer bonds. Of the couplings, 2 are too small to tell from none, and taken as none. The fit has no separate term for 4 bonds within that reach, the shortest at 7.02 Å, so their couplings are either missing or taken in by others. The fit misses the energies by 0.05 meV per spin, where those energies span 7.5 meV per spin. The spins are Gd 7.0 and Cm 7.0 μB, by the orders' net moments. Spin–orbit coupling is left out, and the functional describes the f moments of Cm badly, so what follows may be far from the truth.", "The chief couplings in meV, each with the first atom's number of such neighbours and how their spins lie: Gd–Cm −1.24 (1 at 3.90 Å, opposed), +0.26 (2 at 4.38 Å, parallel), −0.40 (2 at 4.42 Å, opposed), +0.09 (2 at 5.40 Å, parallel), −0.40 (2 at 5.57 Å, opposed), −0.50 (1 at 5.91 Å, parallel), −0.03 (2 at 7.12 Å, parallel); Cm–Cm −2.54 (2 at 3.97 Å, opposed), −1.22 (2 at 3.97 Å, parallel), −0.80 (4 at 5.61 Å, opposed), −0.10 (2 at 6.90 Å, opposed); Gd–Gd −0.32 (2 at 3.97 Å, parallel), −0.64 (2 at 4.20 Å, opposed), +0.22 (2 at 4.61 Å, opposed).", "All of one atom's couplings add up to: Gd +3.18, Cm +9.01 meV. In such a sum each counts as positive where it favours this order. In the model, parallel spins lie 7.5 meV per spin above this order, with the structure held.", "In the model this order is stable against every small turn, so no spiral, canting or other order lies lower.", "In a classical Monte Carlo (UppASD) it orders at 18 K, against 28 K in mean field. The Curie–Weiss temperature is −34 K for these classical spins.", "Magnons, by UppASD's linear spin-wave theory without anisotropy: their band is 3.2 meV wide, and long waves travel at 0.73 km/s in the fastest direction and 0.41 in the slowest."]}, "run_times": {"this_property": ["r²SCAN single point, 10 runs (20 atoms, 24 k-points, spin-polarised): 77 s to 3.1 min each on 4 vCPUs (Intel Xeon), summing to 24 min.", "r²SCAN single point, 13 runs (40 atoms, 12 k-points, spin-polarised): 45 s to 2.9 min each on 16 vCPUs, summing to 21 min.", "UppASD, classical Heisenberg Monte Carlo temperature scan with the model's ground state and spin waves (8 spins and 80 couplings per cell, supercells of some thousands of spins): 28 s on 16 vCPUs (AMD EPYC).", "Together these used 7.4 vCPU-hours."]}}